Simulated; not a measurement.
{"material": "P-6m2 NbN(10-10) on Fm-3m CaS(100)", "family": "metals on semiconductors and insulators", "design": {"substrate": "CaS", "film": "NbN P-6m2", "fit": 1}, "method": "One abrupt interface between two stoichiometric slabs in vacuum, at 0 K, with the film strained to the substrate. Indices are on the axes of each space group's standard setting. Each crystal was relaxed beforehand in r²SCAN+rVV10 in VASP. The learned potential PET-MAD ranked its faces and endings, and with D3 chose the arrangement, and but for magnetic metals and some other magnets set the film's thinning and inner displacements and each slab's far face, which DFT holds as they are. r²SCAN+rVV10 in our DFT code (PAW, 480 eV, dipole correction) relaxed up to 6 Å on each side of the interface, and the same atoms of each slab alone, for up to three pairs of endings. The values are those of the pair with the highest work of separation less the cost of its two cuts, which is the potential's less what the bare slabs gain in DFT. Band edges are those of the unstrained bulk crystals in HSE06, plus any spin–orbit shift from r²SCAN in VASP, lined up by the atoms' potentials in each slab's middle, and followed to the interface along any field there.", "check_against_measurements": {"summary": "The barriers were compared with published measurements on 249 pairs, whatever face was measured and with a pair's two barriers related by its measured gap, and were 0.45 eV off for electrons and 0.53 for holes (root mean square), with the largest misses on wide gaps. Their differences between two substrates under one metal beat predicting none, though for electrons only narrowly without the gaps of over 5 eV, but those between two metals on one substrate didn't: they were 0.44 eV off against 0.38, though 70% of those measured at 0.2 eV or more had the right sign. The works were compared with those of 62 pairs, mostly from liquid drops on ceramics or glass and then raised by 28% (the median by which the solid metals' calculated surface energies exceed their liquids' measured surface tensions), and were 0.76 J/m² too high on average, most of all on nitrides, SiC and diamond, and their differences were worse than predicting none (1.04 against 0.54 J/m²). The dipole is unchecked. Where two metals' barriers were calculated to differ by 0.65 eV or more, the measured difference was typically a third of that, so a ranking of metals is the calculation's, and may not hold in real contacts. The 25 electron barriers that were calculated at 0.6 eV or less, with 1.5 eV or more for holes, were 0.5 eV too low on average. About a fifth of the library was added after this comparison: most of its magnets, ordered alloys and semimetals, every crystal of over 24 atoms, and those with Pr, Nd or a noble gas. Eleven electron barriers with those metals, seven of them Cr's, were then 0.77 eV off, or 0.43 without Cr on BN, which was 2.2 eV too low. Three more were stopped unfinished.", "properties": {"electron barrier": {"bar": "missed, with an error in a change of substrate of 0.63 eV, against a bar of 0.40 and 1.31 for predicting no change", "least_change_taken_as_resolved": "0.65 eV"}, "hole barrier": {"bar": "missed, with an error in a change of substrate of 0.80 eV, against a bar of 0.40 and 1.71 for predicting no change", "least_change_taken_as_resolved": "0.8 eV"}}, "failed": {"a barrier's change between two metals on one substrate": "an error of 0.44 eV, against a bar of 0.40 and 0.38 for predicting no change", "work of separation": "an error in a change of 1.04 J/m², against a bar of 0.45 and 0.54 for predicting no change"}}, "warnings": ["Nothing tests how far the two crystals would react in time, or whether this interface could be grown. Other faces, endings or oxygen contents can give very different values."], "caution": "Some of these results are doubtful; see the notes after them.", "substrate": {"formula": "CaS", "space_group": "Fm-3m", "lattice_lengths_A": [5.684, 5.684, 5.684], "face": "(100)", "cells_in_the_ending": 1, "outer_planes_before_relaxing": "CaS, CaS at 2.8 Å", "on_the_relaxed_bare_face": "each element's outermost atom lies at a depth of 0.0 Å for S and 0.1 Å for Ca", "hse06_gap_eV": 3.4, "r2scan_rvv10_gap_without_spin_orbit_coupling_eV": 2.75, "spin_orbit_coupling_included": false, "bare_ionisation_energy_eV": 5.46, "bare_electron_affinity_eV": 2.06}, "film": {"formula": "NbN", "space_group": "P-6m2", "lattice_lengths_A": [2.948, 2.948, 2.873], "face": "(10-10)", "cells_in_the_ending": 1, "outer_planes_before_relaxing": "N, Nb at 0.9 Å, N at 2.6 Å", "on_the_relaxed_bare_face": "each element's outermost atom lies at a depth of 0.0 Å for N and 0.6 Å for Nb", "note": "The lattice lengths are the unstrained crystal's, and the bare levels the strained film's.", "bare_work_function_eV": 5.61}, "fit": "2 cells of NbN(10-10) on 1 of CaS(100), with [1-21-3] along [011], in 16.2 Å² and 34 atoms; the film is strained by −1.1% and −3.6% in the plane and +1.4% along its normal", "values": {"electron_barrier_eV": 3.01, "hole_barrier_eV": 0.39, "work_of_separation_J_per_m2": 0.41, "shortest_distance_across_A": 2.99, "interface_dipole_eV": 0.54}, "standard_errors": {"electron_barrier_eV": 0.2, "hole_barrier_eV": 0.2, "interface_dipole_eV": 0.2}, "definitions": {"electron_barrier_eV": "The substrate's conduction edge less the Fermi level.", "hole_barrier_eV": "The Fermi level less the substrate's valence edge.", "work_of_separation_J_per_m2": "The energy to part the interface into two relaxed slabs, with the film still strained.", "shortest_distance_across_A": "The shortest distance between an atom of the substrate and one of the film.", "interface_dipole_eV": "How far joining raises the film's levels against the substrate's, from where a common vacuum level puts them.", "standard_errors": "Rough allowances for tied endings, a field in a slab, charge in r²SCAN's bands or a semimetal's gap on the k-mesh. They aren't statistical, and leave out the method's own error."}, "search": ["the learned potential PET-MAD, with D3's dispersion, relaxed 32 placings, and has a work of separation of 0.61 J/m² for this one", "CaS ends, before relaxing and in one cell of its face, in CaS, CaS at 2.8 Å", "NbN ends, before relaxing and in one cell of its face, in N, Nb at 0.9 Å, N at 2.6 Å"], "other_endings": [], "bonding": "shortest distance across 2.99 Å (N–Ca, the film's atom first); contacts within 1.17 times their covalent radii and 0.7 Å of both atoms' shortest: none", "structure": {"cell_A": [[4.019, 0.0, 0.0], [0.0, 4.019, 0.0], [0.0, 0.0, 44.8]], "symbols": "Ca S Ca S Ca S Ca S Ca S Ca S Ca S Nb N Nb N Nb N Nb N Nb N Nb N Nb N Nb N Nb N Nb N", "substrate_atoms": 14, "positions_from_the_learned_potential_A": [[0.0, 4.02, 7.04], [2.01, 2.01, 6.96], [2.01, 2.01, 9.8], [0.0, 4.02, 9.83], [0.0, 0.0, 12.65], [2.01, 2.01, 12.65], [2.01, 2.01, 15.5], [0.0, 0.0, 15.5], [0.0, 0.0, 18.34], [2.01, 2.01, 18.34], [2.01, 2.01, 21.2], [0.0, 4.02, 21.17], [3.99, 0.03, 24.05], [2.02, 2.0, 23.94], [1.37, 0.62, 37.84], [3.38, 0.61, 36.94], [0.36, 1.62, 35.26], [2.37, 1.62, 34.38], [1.37, 0.61, 32.66], [3.38, 0.61, 31.79], [0.37, 1.61, 30.08], [2.38, 1.61, 29.2], [3.38, 2.62, 27.45], [3.41, 0.59, 26.76], [3.38, 2.63, 37.84], [1.37, 2.62, 36.94], [2.37, 3.63, 35.26], [0.36, 3.63, 34.38], [3.38, 2.62, 32.66], [1.37, 2.62, 31.79], [2.38, 3.62, 30.08], [0.37, 3.63, 29.21], [1.38, 0.61, 27.45], [1.35, 2.64, 26.83]], "relaxed_positions_A": [[0.0, 4.02, 7.04], [2.01, 2.01, 6.96], [2.01, 2.01, 9.8], [0.0, 4.02, 9.83], [0.0, 0.0, 12.65], [2.01, 2.01, 12.65], [2.01, 2.01, 15.5], [0.0, 0.0, 15.5], [0.0, 0.0, 18.34], [2.01, 2.01, 18.34], [2.02, 2.0, 21.16], [0.01, 4.01, 21.16], [4.01, 0.01, 23.98], [2.03, 1.99, 23.96], [1.36, 0.63, 37.92], [3.37, 0.62, 37.02], [0.35, 1.63, 35.34], [2.36, 1.63, 34.46], [1.36, 0.62, 32.74], [3.37, 0.62, 31.87], [0.36, 1.63, 30.14], [2.37, 1.62, 29.27], [3.38, 2.62, 27.51], [3.39, 0.6, 26.85], [3.37, 2.64, 37.92], [1.36, 2.63, 37.02], [2.36, 3.64, 35.34], [0.35, 3.64, 34.46], [3.37, 2.63, 32.74], [1.36, 2.63, 31.87], [2.37, 3.63, 30.14], [0.36, 3.64, 29.28], [1.37, 0.62, 27.52], [1.34, 2.65, 26.91]], "largest_force_eV_per_A": 0.022}, "notes_on_the_results": {"known_limit": "Against measurements of liquid metals on crystals with a gap, this method's works of separation did worse than predicting no change. They are those of ideal, clean faces, and can be many times the measured ones, above all on diamond, SiC and nitrides. Our DFT code often warns that a k-mesh, which is shifted off Γ, lacks the crystal's symmetry. For 107 bulk crystals with that warning, the HSE06 gaps were within 0.1 eV of VASP's. Its effect on the slabs is untested. ", "warnings": ["The Fermi level has reached r²SCAN's own valence band, whose carriers hold it back, so the barriers are less sure. The edges are read just behind the relaxed atoms."]}, "run_times": ["structure search with the learned potential PET-MAD and D3 (34 atoms): 64 s on 16 vCPUs (AMD EPYC).", "r²SCAN+rVV10 potentials and edges of a bulk crystal in our DFT code (2 atoms): 4 s on 16 vCPUs (AMD EPYC).", "HSE06 band edges of a bulk crystal in our DFT code (2 atoms): 10 s on 16 vCPUs (Intel Xeon).", "r²SCAN+rVV10 relaxation of a slab in our DFT code, 3 runs (14 to 34 atoms): 18 to 161 s each on 16 vCPUs (AMD EPYC, Intel Xeon).", "r²SCAN+rVV10 single point of a slab in our DFT code, 3 runs (14 to 34 atoms): 15 to 74 s each on 16 vCPUs (AMD EPYC, Intel Xeon)."]}